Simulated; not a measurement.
{"material": "Pm-3m LaAlO₃(110) on F-43m InAs(110)", "family": "junctions of semiconductors and insulators", "design": {"substrate": "InAs", "film": "LaAlO3 Pm-3m", "fit": 1}, "method": "One abrupt interface between two stoichiometric slabs in vacuum, at 0 K, with the film strained to the substrate. Indices are on the axes of each space group's standard setting. Each crystal was relaxed beforehand in r²SCAN+rVV10 in VASP. The learned potential PET-MAD ranked its faces and endings, and with D3 chose the arrangement, and but for magnetic metals and some other magnets set the film's thinning and inner displacements and each slab's far face, which DFT holds as they are. r²SCAN+rVV10 in our DFT code (PAW, 480 eV, dipole correction) relaxed up to 6 Å on each side of the interface, and the same atoms of each slab alone, for up to three pairs of endings. The values are those of the pair with the highest work of separation less the cost of its two cuts, which is the potential's less what the bare slabs gain in DFT. Band edges are those of the unstrained bulk crystals in HSE06, plus any spin–orbit shift from r²SCAN in VASP, lined up by the atoms' potentials in each slab's middle, and followed to the interface along any field there.", "check_against_measurements": {"summary": "The valence offsets were compared with published measurements on 103 pairs, whatever face was measured, and the conduction offsets on 40, many of them derived from measured gaps. They were 0.91 and 0.93 eV off (root mean square). Half of the valence offsets were within 0.38 eV, but 19 missed by over 1 eV, and the worst by 3.9 eV. Sorted afterwards, those with a face that is said to be made neutral by a partly filled plane, or with a warning of a field, did no better than predicting no change, and those with a gap of over 6 eV were about 1.2 eV off. The work and the dipole are unchecked. About a fifth of the library was added after this comparison: most of its magnets, ordered alloys and semimetals, every crystal of over 24 atoms, and those with Pr, Nd or a noble gas.", "properties": {"valence offset": {"bar": "missed, with a mean error in a change of 0.92 eV, against a bar of 0.35 and 1.76 for predicting no change", "least_change_taken_as_resolved": "0.95 eV"}, "conduction offset": {"bar": "missed, with a mean error in a change of 0.70 eV, against a bar of 0.35 and 1.42 for predicting no change", "least_change_taken_as_resolved": "0.95 eV"}}}, "known_limit": "Our DFT code often warns that a k-mesh, which is shifted off Γ, lacks the crystal's symmetry. For 107 bulk crystals with that warning, the HSE06 gaps were within 0.1 eV of VASP's. Its effect on the slabs is untested.", "warnings": ["Nothing tests how far the two crystals would react in time, or whether this interface could be grown. Other faces, endings or oxygen contents can give very different values."], "caution": "Some of these results are doubtful; see the notes after them.", "substrate": {"formula": "InAs", "space_group": "F-43m", "lattice_lengths_A": [6.088, 6.088, 6.088], "face": "(110)", "cells_in_the_ending": 1, "outer_planes_before_relaxing": "InAs, InAs at 2.2 Å", "on_the_relaxed_bare_face": "each element's outermost atom lies at a depth of 0.0 Å for As and 0.7 Å for In", "hse06_gap_eV": 0.29, "r2scan_rvv10_gap_without_spin_orbit_coupling_eV": 0.12, "spin_orbit_coupling_included": true, "bare_ionisation_energy_eV": 5.13, "bare_electron_affinity_eV": 4.84}, "film": {"formula": "LaAlO3", "space_group": "Pm-3m", "lattice_lengths_A": [3.775, 3.775, 3.775], "face": "(110)", "cells_in_the_ending": 1, "outer_planes_before_relaxing": "O, LaAlO at 1.3 Å, O₂ at 2.7 Å (the cut goes through a plane of O₂, and leaves it partly filled, with O)", "on_the_relaxed_bare_face": "each element's outermost atom lies at a depth of 0.0 Å for O, 1.0 Å for La and 1.1 Å for Al", "note": "The lattice lengths are the unstrained crystal's, and the bare levels the strained film's.", "hse06_gap_eV": 4.87, "r2scan_rvv10_gap_without_spin_orbit_coupling_eV": 4.0, "spin_orbit_coupling_included": true, "bare_ionisation_energy_eV": 7.47, "bare_electron_affinity_eV": 2.6}, "fit": "4 cells of LaAlO₃(110) on 3 of InAs(110), with [001] along [1-1-2], in 78.6 Å² and 206 atoms; the film is strained by −1.2% and −1.2% in the plane and +0.7% along its normal", "values": {"valence_offset_eV": -2.7, "conduction_offset_eV": 1.88, "work_of_separation_J_per_m2": 0.53, "shortest_distance_across_A": 2.15, "interface_dipole_eV": -0.35, "alignment": "straddling (type I), with the lower conduction edge in InAs and the higher valence edge in InAs"}, "standard_errors": {}, "definitions": {"valence_offset_eV": "The film's valence edge less the substrate's.", "conduction_offset_eV": "The film's conduction edge less the substrate's.", "work_of_separation_J_per_m2": "The energy to part the interface into two relaxed slabs, with the film still strained.", "shortest_distance_across_A": "The shortest distance between an atom of the substrate and one of the film.", "interface_dipole_eV": "How far joining raises the film's levels against the substrate's, from where a common vacuum level puts them."}, "search": ["the learned potential PET-MAD, with D3's dispersion, relaxed 32 placings, and has a work of separation of 0.62 J/m² for this one", "InAs ends, before relaxing and in one cell of its face, in InAs, InAs at 2.2 Å", "LaAlO₃ ends, before relaxing and in one cell of its face, in O, LaAlO at 1.3 Å, O₂ at 2.7 Å (the cut goes through a plane of O₂, and leaves it partly filled, with O)"], "other_endings": [], "bonding": "shortest distance across 2.15 Å (O–In, the film's atom first); contacts within 1.17 times their covalent radii and 0.7 Å of both atoms' shortest: O–In 2.5 per nm² at 2.15–2.27 Å, La–As 2.5 per nm² at 3.17–3.24 Å, La–In 1.3 per nm² at 4.05 Å", "structure": {"cell_A": [[4.305, 6.088, 0.0], [-8.609, 6.088, 0.0], [0.0, 0.0, 56.0]], "symbols": "In As In As In As In As In As In As In As In As In As In As In As In As In As In As In As In As In As In As In As In As In As In As In As In As In As In As In As In As In As In As In As In As In As O La Al O O O La Al O O O La Al O O O La Al O O O La Al O O O La Al O O O La Al O O O La Al O O O La Al O O O La Al O O O La Al O O O La Al O O O La Al O O O La Al O O O La Al O O O La Al O O O La Al O O O La Al O O O La Al O O O La Al O O O La Al O O O La Al O O O La Al O O O La Al O O O La Al O O O La Al O O O La Al O O O La Al O O", "substrate_atoms": 66, "positions_from_the_learned_potential_A": [[-4.3, 6.52, 7.76], [-2.15, 7.81, 7.03], [-2.14, 9.12, 9.34], [-4.3, 10.64, 9.46], [-4.3, 6.11, 11.61], [-2.15, 7.64, 11.55], [-2.15, 9.13, 13.73], [-4.3, 10.65, 13.73], [-4.3, 6.09, 15.88], [-2.15, 7.61, 15.88], [-2.15, 9.13, 18.03], [-4.3, 4.57, 18.03], [-4.3, 6.09, 20.19], [-2.15, 7.61, 20.19], [-2.15, 9.13, 22.34], [-4.3, 10.65, 22.34], [-4.32, 6.09, 24.5], [-2.19, 7.66, 24.58], [-2.07, 8.96, 26.93], [-4.24, 10.55, 26.69], [-4.46, 6.38, 28.71], [-1.99, 7.39, 29.14], [0.0, 0.43, 7.76], [-6.45, 7.81, 7.03], [-6.45, 9.12, 9.34], [0.01, 4.55, 9.46], [0.0, 0.02, 11.61], [-6.45, 7.64, 11.55], [-6.46, 9.13, 13.73], [0.0, 4.57, 13.73], [-4.3, 12.18, 15.88], [-6.46, 7.61, 15.88], [2.15, 3.04, 18.03], [-4.3, 10.65, 18.03], [0.0, 0.0, 20.19], [-6.46, 7.61, 20.19], [2.15, 3.04, 22.34], [0.0, 4.57, 22.34], [-4.28, 12.12, 24.5], [-6.46, 7.6, 24.47], [2.12, 3.08, 26.57], [-0.03, 4.52, 26.45], [-0.13, 0.49, 28.18], [-6.62, 7.92, 28.86], [0.0, 6.52, 7.76], [-2.15, 1.72, 7.03], [-2.14, 3.03, 9.34], [-4.3, 4.55, 9.46], [0.0, 6.11, 11.61], [-2.15, 1.55, 11.55], [-2.15, 3.04, 13.73], [-4.3, 4.57, 13.73], [-0.0, 6.09, 15.88], [2.15, 7.61, 15.88], [-2.15, 3.04, 18.03], [-0.0, 4.57, 18.03], [0.0, 6.09, 20.19], [2.15, 7.61, 20.19], [-2.15, 3.04, 22.34], [-4.3, 4.57, 22.34], [-0.03, 6.17, 24.42], [2.17, 7.59, 24.43], [-2.27, 3.16, 26.45], [-4.41, 4.64, 26.71], [0.17, 6.05, 28.51], [-2.32, 1.75, 28.56], [-3.49, 9.12, 48.97], [-5.33, 8.14, 47.99], [-2.27, 8.26, 47.89], [-3.09, 6.56, 48.09], [-1.04, 7.39, 46.71], [-3.15, 8.88, 46.44], [-3.2, 6.64, 45.23], [-4.3, 9.7, 45.25], [-5.39, 8.18, 45.25], [-3.26, 8.96, 43.85], [-1.1, 7.43, 43.94], [-1.07, 5.13, 42.56], [-2.15, 8.17, 42.56], [-3.22, 6.65, 42.56], [-1.07, 7.41, 41.22], [-3.22, 8.93, 41.22], [-3.22, 6.65, 39.87], [0.01, 6.65, 39.87], [-1.07, 5.13, 39.87], [-3.22, 8.93, 38.53], [-1.07, 7.41, 38.53], [-1.07, 5.13, 37.19], [-2.15, 8.17, 37.18], [-3.22, 6.65, 37.18], [-1.11, 7.4, 35.81], [-3.26, 8.94, 35.89], [-3.2, 6.67, 34.52], [0.02, 6.67, 34.48], [-1.06, 5.12, 34.44], [-3.1, 8.92, 33.31], [-0.98, 7.42, 33.03], [-1.06, 5.15, 31.85], [-2.25, 8.26, 31.79], [-3.16, 6.59, 31.92], [-3.6, 9.19, 30.83], [0.82, 6.07, 48.97], [-1.03, 5.1, 47.99], [2.03, 5.22, 47.89], [1.21, 3.52, 48.09], [-5.35, 10.43, 46.71], [1.16, 5.84, 46.44], [1.1, 3.6, 45.23], [0.0, 6.65, 45.25], [-1.09, 5.14, 45.25], [1.04, 5.91, 43.85], [-5.4, 10.48, 43.94], [-5.37, 8.17, 42.56], [2.16, 5.13, 42.56], [1.08, 3.61, 42.56], [-5.37, 10.45, 41.22], [1.08, 5.89, 41.22], [1.08, 3.61, 39.87], [-4.3, 9.69, 39.87], [-5.37, 8.17, 39.87], [1.08, 5.89, 38.53], [-5.37, 10.45, 38.53], [-5.37, 8.17, 37.19], [2.16, 5.13, 37.18], [1.08, 3.61, 37.18], [-5.41, 10.45, 35.81], [1.05, 5.88, 35.86], [1.08, 3.61, 34.53], [-4.29, 9.7, 34.49], [-5.39, 8.18, 34.44], [1.18, 5.93, 33.23], [-5.27, 10.48, 33.02], [-5.34, 8.15, 31.81], [2.07, 5.18, 31.86], [1.21, 3.53, 31.89], [0.86, 5.85, 30.63], [-5.64, 6.07, 48.97], [-3.18, 11.19, 47.99], [-4.42, 5.22, 47.89], [-0.94, 9.6, 48.09], [-3.19, 4.35, 46.71], [-5.3, 5.84, 46.44], [-1.05, 9.68, 45.23], [-6.46, 6.65, 45.25], [-3.24, 11.23, 45.25], [-5.41, 5.91, 43.85], [-3.25, 4.39, 43.94], [1.08, 8.17, 42.56], [-4.3, 5.13, 42.56], [-1.07, 9.69, 42.56], [-3.22, 4.37, 41.22], [-5.37, 5.89, 41.22], [-1.07, 9.69, 39.87], [-2.15, 3.6, 39.87], [1.08, 8.17, 39.87], [-5.37, 5.89, 38.53], [-3.22, 4.37, 38.53], [1.08, 8.17, 37.19], [-4.3, 5.13, 37.18], [-1.07, 9.69, 37.18], [-3.24, 4.42, 35.8], [-5.4, 5.93, 35.88], [-1.05, 9.65, 34.51], [-2.15, 3.58, 34.51], [1.06, 8.19, 34.6], [-5.37, 5.8, 33.27], [-3.17, 4.26, 33.02], [1.13, 8.14, 31.57], [-4.36, 5.14, 31.94], [-0.97, 9.62, 31.72], [-5.31, 5.89, 30.62], [-1.34, 3.03, 48.97], [1.13, 8.14, 47.99], [-0.12, 2.17, 47.89], [3.36, 6.56, 48.09], [-7.5, 7.39, 46.71], [-1.0, 2.79, 46.44], [3.25, 6.64, 45.23], [-2.15, 3.61, 45.25], [1.07, 8.18, 45.25], [-1.11, 2.87, 43.85], [-7.56, 7.43, 43.94], [-3.22, 11.22, 42.56], [0.01, 2.08, 42.56], [3.23, 6.65, 42.56], [-7.53, 7.41, 41.22], [-1.07, 2.84, 41.22], [3.24, 6.65, 39.87], [-6.45, 6.65, 39.87], [-3.22, 11.22, 39.87], [-1.07, 2.84, 38.53], [-7.53, 7.41, 38.53], [-3.22, 11.22, 37.19], [0.01, 2.08, 37.18], [3.23, 6.65, 37.18], [-7.55, 7.45, 35.8], [-1.1, 2.89, 35.92], [3.24, 6.64, 34.54], [-6.46, 6.64, 34.5], [-3.24, 11.23, 34.55], [-1.0, 2.7, 33.36], [-7.51, 7.32, 33.01], [-3.16, 11.2, 31.75], [-0.1, 2.17, 31.89], [3.34, 6.56, 31.58], [-1.26, 3.13, 30.87]], "relaxed_positions_A": [[-4.3, 6.52, 7.76], [-2.15, 7.81, 7.03], [-2.14, 9.12, 9.34], [-4.3, 10.64, 9.46], [-4.3, 6.11, 11.61], [-2.15, 7.64, 11.55], [-2.15, 9.13, 13.73], [-4.3, 10.65, 13.73], [-4.3, 6.09, 15.88], [-2.15, 7.61, 15.88], [-2.15, 9.13, 18.03], [-4.3, 4.57, 18.03], [-4.3, 6.09, 20.19], [-2.15, 7.61, 20.19], [-2.15, 9.13, 22.34], [-4.3, 10.65, 22.34], [-4.32, 6.08, 24.5], [-2.19, 7.67, 24.58], [-2.07, 8.97, 26.94], [-4.24, 10.57, 26.7], [-4.49, 6.4, 28.71], [-2.0, 7.38, 29.12], [0.0, 0.43, 7.76], [-6.45, 7.81, 7.03], [-6.45, 9.12, 9.34], [0.01, 4.55, 9.46], [0.0, 0.02, 11.61], [-6.45, 7.64, 11.55], [-6.46, 9.13, 13.73], [0.0, 4.57, 13.73], [-4.3, 12.18, 15.88], [-6.46, 7.61, 15.88], [2.15, 3.04, 18.03], [-4.3, 10.65, 18.03], [0.0, 0.0, 20.19], [-6.46, 7.61, 20.19], [2.15, 3.04, 22.34], [0.0, 4.57, 22.34], [-4.28, 12.12, 24.51], [-6.46, 7.6, 24.46], [2.13, 3.09, 26.55], [-0.04, 4.5, 26.43], [-0.14, 0.51, 28.22], [-6.63, 7.96, 28.85], [0.0, 6.52, 7.76], [-2.15, 1.72, 7.03], [-2.14, 3.03, 9.34], [-4.3, 4.55, 9.46], [0.0, 6.11, 11.61], [-2.15, 1.55, 11.55], [-2.15, 3.04, 13.73], [-4.3, 4.57, 13.73], [0.0, 6.09, 15.88], [2.15, 7.61, 15.88], [-2.15, 3.04, 18.03], [0.0, 4.57, 18.03], [0.0, 6.09, 20.19], [2.15, 7.61, 20.19], [-2.15, 3.04, 22.34], [-4.3, 4.57, 22.34], [-0.04, 6.16, 24.42], [2.16, 7.58, 24.42], [-2.27, 3.14, 26.43], [-4.41, 4.64, 26.71], [0.19, 6.05, 28.47], [-2.32, 1.77, 28.57], [-3.48, 9.12, 49.0], [-5.32, 8.14, 48.02], [-2.26, 8.26, 47.92], [-3.08, 6.56, 48.12], [-1.03, 7.39, 46.74], [-3.14, 8.88, 46.47], [-3.19, 6.64, 45.25], [-4.29, 9.69, 45.28], [-5.38, 8.18, 45.28], [-3.25, 8.96, 43.88], [-1.09, 7.43, 43.97], [-1.06, 5.12, 42.59], [-2.14, 8.17, 42.59], [-3.21, 6.65, 42.59], [-1.06, 7.41, 41.25], [-3.21, 8.93, 41.25], [-3.21, 6.65, 39.9], [0.02, 6.64, 39.9], [-1.06, 5.12, 39.9], [-3.21, 8.93, 38.56], [-1.06, 7.41, 38.56], [-1.06, 5.12, 37.21], [-2.14, 8.17, 37.21], [-3.21, 6.65, 37.21], [-1.11, 7.4, 35.82], [-3.26, 8.93, 35.91], [-3.2, 6.66, 34.54], [0.03, 6.67, 34.49], [-1.05, 5.12, 34.44], [-3.1, 8.92, 33.31], [-0.99, 7.42, 33.05], [-1.05, 5.15, 31.83], [-2.26, 8.26, 31.8], [-3.16, 6.6, 31.93], [-3.59, 9.19, 30.84], [0.83, 6.07, 49.0], [-1.02, 5.1, 48.02], [2.04, 5.21, 47.92], [1.22, 3.51, 48.12], [-5.34, 10.43, 46.74], [1.17, 5.83, 46.47], [1.11, 3.59, 45.25], [0.01, 6.65, 45.28], [-1.08, 5.13, 45.28], [1.05, 5.91, 43.88], [-5.39, 10.47, 43.97], [-5.36, 8.17, 42.59], [2.17, 5.12, 42.59], [1.09, 3.6, 42.59], [-5.36, 10.45, 41.25], [1.09, 5.88, 41.25], [1.09, 3.6, 39.9], [-4.29, 9.69, 39.9], [-5.36, 8.17, 39.9], [1.09, 5.88, 38.56], [-5.36, 10.45, 38.56], [-5.36, 8.17, 37.21], [2.17, 5.12, 37.21], [1.09, 3.6, 37.21], [-5.4, 10.45, 35.82], [1.06, 5.88, 35.88], [1.1, 3.6, 34.54], [-4.28, 9.7, 34.51], [-5.39, 8.18, 34.45], [1.19, 5.94, 33.23], [-5.27, 10.48, 33.02], [-5.35, 8.16, 31.82], [2.07, 5.19, 31.86], [1.21, 3.53, 31.91], [0.87, 5.84, 30.62], [-5.63, 6.07, 49.0], [-3.17, 11.18, 48.02], [-4.41, 5.21, 47.92], [-0.93, 9.6, 48.12], [-3.18, 4.34, 46.74], [-5.29, 5.83, 46.47], [-1.04, 9.68, 45.25], [-6.45, 6.65, 45.28], [-3.23, 11.22, 45.28], [-5.4, 5.91, 43.88], [-3.24, 4.38, 43.97], [1.09, 8.17, 42.59], [-4.29, 5.12, 42.59], [-1.06, 9.69, 42.59], [-3.21, 4.36, 41.25], [-5.36, 5.88, 41.25], [-1.06, 9.69, 39.9], [-2.14, 3.6, 39.9], [1.09, 8.17, 39.9], [-5.36, 5.88, 38.56], [-3.21, 4.36, 38.56], [1.09, 8.17, 37.21], [-4.29, 5.12, 37.21], [-1.06, 9.69, 37.21], [-3.23, 4.42, 35.81], [-5.39, 5.94, 35.91], [-1.04, 9.64, 34.51], [-2.14, 3.58, 34.52], [1.06, 8.19, 34.61], [-5.36, 5.8, 33.28], [-3.17, 4.26, 33.02], [1.12, 8.14, 31.61], [-4.37, 5.15, 31.95], [-0.96, 9.61, 31.74], [-5.32, 5.88, 30.62], [-1.33, 3.03, 49.0], [1.14, 8.14, 48.02], [-0.11, 2.17, 47.92], [3.37, 6.56, 48.12], [-7.49, 7.39, 46.74], [-0.99, 2.79, 46.47], [3.26, 6.64, 45.25], [-2.14, 3.61, 45.28], [1.08, 8.18, 45.28], [-1.1, 2.87, 43.88], [-7.55, 7.43, 43.97], [-3.21, 11.21, 42.59], [0.02, 2.08, 42.59], [3.24, 6.65, 42.59], [-7.52, 7.41, 41.25], [-1.06, 2.84, 41.25], [3.25, 6.65, 39.9], [-6.44, 6.64, 39.9], [-3.21, 11.21, 39.9], [-1.06, 2.84, 38.56], [-7.52, 7.41, 38.56], [-3.21, 11.21, 37.21], [0.02, 2.08, 37.21], [3.24, 6.65, 37.21], [-7.55, 7.46, 35.81], [-1.1, 2.9, 35.94], [3.25, 6.63, 34.54], [-6.45, 6.64, 34.52], [-3.24, 11.23, 34.57], [-0.99, 2.69, 33.38], [-7.51, 7.31, 33.02], [-3.15, 11.2, 31.75], [-0.1, 2.17, 31.9], [3.36, 6.56, 31.58], [-1.26, 3.13, 30.9]], "largest_force_eV_per_A": 0.059}, "notes_on_the_results": {"warnings": ["r²SCAN all but closes InAs's gap, so its edges are less sure.", "LaAlO₃'s bare levels, and so the dipole, are those of its partly filled plane, and may be far from a real surface's. So may the line-up, where the crystals hardly bond."]}, "run_times": ["structure search with the learned potential PET-MAD and D3 (206 atoms): 609 s on 16 vCPUs (AMD EPYC).", "r²SCAN+rVV10 potentials and edges of a bulk crystal in our DFT code, 2 runs (2 to 5 atoms): 4 s each on 16 vCPUs (AMD EPYC).", "HSE06 band edges of a bulk crystal in our DFT code, 2 runs (2 to 5 atoms): 5 to 6 s each on 16 vCPUs (AMD EPYC).", "r²SCAN+rVV10 relaxation of a slab in our DFT code, 3 runs (66 to 206 atoms): 97 to 341 s each on 16 vCPUs (Intel Xeon).", "r²SCAN+rVV10 single point of a slab in our DFT code, 3 runs (66 to 206 atoms): 41 to 636 s each on 16 vCPUs (AMD EPYC, Intel Xeon)."]}